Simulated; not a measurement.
{"formula": "Ba2HfTe2S2", "space_group": "I4/mmm", "property": "Seebeck coefficient against doping and temperature", "of": {"carriers": "holes"}, "method": {"name": "Boltzmann equation at a constant relaxation time, on HSE06's bands with spin–orbit coupling, as our own script fitted them to its levels and r²SCAN's", "program": "The DFT code and BoltzTraP2 26.3.1", "known_error": "In our tests on 16 doped crystals with gaps under 1 eV in r²SCAN, it missed 66 measured coefficients by 20 μV/K in the median, and nine in ten by under 70. Our checks add no k-points between the lines that a note describes, so a value can occasionally be off by several times what they show, above all where many bands cross near an edge, as in a supercell."}, "notes": ["Each mass is that of one parabolic band with as many holes and the same conductivity or Seebeck coefficient. Those are of the holes alone, and count the undoped crystal's own among them.", "The values without an axis are for grains of all orientations side by side.", "While one sign of carrier conducts, the coefficient depends on how the relaxation time changes with energy, and not on its length. The second set of values has scattering in proportion to the density of states, which in doped crystals missed measurements by more, nearly always falling short, and sometimes had the wrong sign.", "Doping only moves the Fermi level in the static crystal's bands, which is crude at 10²¹ per cm³. Phonon drag and polarons are left out, and whether the crystal can be so doped or so heated isn't calculated.", "The remaining notes are on the crystal's structure and ground state.", "The ground state's two gaps alone don't show whether spin–orbit coupling has inverted the bands.", "With spin–orbit coupling a gap in r²SCAN+rVV10 is usually too narrow, unless the bands are inverted, so it needn't be nearer the real one than the gap without."], "caution": "Some of these results are doubtful; see the notes after them.", "values": {"net_doping_per_cm3": [1e+18, 1e+19, 1e+20, 1e+21], "seebeck_coefficient_microvolt_per_K": {"300 K": [371, 194, 82, 26], "600 K": [460, 306, 146, 58], "900 K": [9, 334, 200, 85]}, "seebeck_coefficient_with_scattering_by_density_of_states_microvolt_per_K": {"300 K": [295, 117, 35, -24], "600 K": [379, 213, 72, -26], "900 K": [-47, 236, 110, -13]}, "seebeck_coefficient_by_axis_microvolt_per_K": {"a": {"300 K": [378, 202, 87, 30], "600 K": [436, 316, 152, 66], "900 K": [-148, 307, 207, 95]}, "c": {"300 K": [365, 186, 76, 20], "600 K": [486, 296, 139, 46], "900 K": [494, 366, 191, 71]}}, "conductivity_over_relaxation_time_1e18_per_ohm_m_s": {"300 K": [0.075, 0.71, 5.8, 33], "600 K": [0.065, 0.61, 5.4, 31], "900 K": [0.22, 0.55, 4.7, 28]}, "conductivity_over_relaxation_time_by_axis_1e18_per_ohm_m_s": {"a": {"300 K": [0.053, 0.5, 4.6, 28], "600 K": [0.051, 0.46, 4.3, 27], "900 K": [0.25, 0.45, 3.8, 24]}, "c": {"300 K": [0.12, 1.1, 8.2, 43], "600 K": [0.095, 0.9, 7.5, 39], "900 K": [0.16, 0.75, 6.4, 34]}}, "undoped_seebeck_coefficient_microvolt_per_K": {"300 K": -166, "600 K": -130, "900 K": -115}, "undoped_seebeck_coefficient_with_scattering_by_density_of_states_microvolt_per_K": {"300 K": 347, "600 K": -45, "900 K": -154}, "undoped_seebeck_coefficient_by_axis_microvolt_per_K": {"a": {"300 K": -556, "600 K": -329, "900 K": -251}, "c": {"300 K": 1085, "600 K": 655, "900 K": 520}}, "undoped_conductivity_over_relaxation_time_1e18_per_ohm_m_s": {"300 K": 3.8e-05, "600 K": 0.022, "900 K": 0.23}, "undoped_conductivity_over_relaxation_time_by_axis_1e18_per_ohm_m_s": {"a": {"300 K": 4.4e-05, "600 K": 0.026, "900 K": 0.29}, "c": {"300 K": 2.7e-05, "600 K": 0.013, "900 K": 0.12}}, "undoped_carriers_of_each_sign_per_cm3": {"300 K": 220000000000000.0, "600 K": 1.4e+17, "900 K": 1.7e+18}, "fermi_level_below_the_valence_band_top_eV": {"300 K": [-0.04, 0.03, 0.15, 0.45], "600 K": [-0.16, -0.03, 0.13, 0.42], "900 K": [-0.24, -0.12, 0.08, 0.38]}, "conductivity_mass_in_electron_masses": {"300 K": [0.37, 0.4, 0.48, 0.86], "600 K": [0.45, 0.46, 0.52, 0.92], "900 K": [0.54, 0.55, 0.6, 1.0]}, "seebeck_mass_in_electron_masses": {"300 K": [0.39, 0.42, 0.61, 0.85], "600 K": [0.52, 0.54, 0.63, 0.98], "900 K": [null, 0.63, 0.69, 0.99]}, "highest_power_factor_over_relaxation_time_1e10_W_per_m_K2_s": {"300 K": 3.9, "600 K": 12, "900 K": 21}, "doping_at_that_power_factor_per_cm3": {"300 K": 8e+19, "600 K": 1e+20, "900 K": 3e+20}, "seebeck_coefficient_at_that_power_factor_microvolt_per_K": {"300 K": 89, "600 K": 124, "900 K": 131}, "with_a_coefficient_of_at_least_100_microvolt_per_K": {"highest_power_factor_over_relaxation_time_1e10_W_per_m_K2_s": {"300 K": 3.9}, "doping_at_that_power_factor_per_cm3": {"300 K": 6e+19}, "seebeck_coefficient_at_that_power_factor_microvolt_per_K": {"300 K": 100}}, "gap_of_these_bands_eV": 0.56}, "structure": {"cell": {"a": 4.995, "c": 17.385}, "sites": [["Ba", "4e", 0, 0, 0.3689], ["Hf", "2a", 0, 0, 0], ["Te", "4e", 0, 0, 0.1674], ["S", "4c", 0, 0.5, 0]], "relaxed_in": "r²SCAN+rVV10", "starting_structure": "a guess, made by putting other elements into another crystal's structure, and relaxing or resizing it with learned potentials"}, "ground_state": {"method": "r²SCAN+rVV10", "program": "dft", "energy_above_hull_meV_per_atom": 0, "magnetic_order": "none"}, "notes_on_the_results": {"notes": ["The bands are r²SCAN's, corrected by a fit to HSE06's own levels at 38 k-points. Near the edges the fit misses a point that is left out of it by about 1 meV, on average.", "The bands have a gap of 0.56 eV, against a gap of 0.25 eV in r²SCAN with spin–orbit coupling. HSE06 was made self-consistent on a thin k-mesh, which can widen a narrow gap by about 0.05 eV.", "Within 0.3 eV of their top, the valence bands have maxima at Γ (one valley) and at Γ (one valley, 0.09 eV lower).", "The sums count the calculated bands' states within 1.2 eV of the band edges, with BoltzTraP2's limit on the Fermi function's argument (fd._FD_XMAX) set to 60. For the second set, our script finds the mean squared velocity at each energy in bins of 0.005 meV, on up to eight randomly shifted k-meshes.", "BoltzTraP2 interpolated the bands from 199 k-points that symmetry leaves distinct, and misses further points near the edges by about 1 meV. The crystal's lattice planes lie up to 8.7 Å apart, so each k-point near a band edge was put on a line of 12 across the zone, at right angles to those planes. As a check, the sums were repeated with lines of half as many, and with a Fourier series that is smoother from one line to the next, each time with other random shifts. That changes the given tables of Seebeck coefficients and conductivities by 3% or less, with a coefficient's size taken as at least 86 μV/K and at most 500. A Seebeck mass is also null where the coefficient is under 10 μV/K in size.", "The undoped crystal's own electrons and holes change the coefficient by 10 μV/K or more up to 10¹⁸ per cm³ at 600 K and up to 10¹⁹ at 900 K, and the second set's often at heavier doping and lower temperature too. Those values hang on the gap, and on giving electrons and holes the same relaxation time.", "The undoped values hang on the gap, and the coefficient above all on the assumption that electrons and holes have the same relaxation time. At 300 K the two sets disagree even in its sign, so the bands alone don't settle it. At 300 K they hold only for a perfect crystal, since a real one's defects can outnumber so few carriers.", "The highest power factor is sought among the dopings of 10¹⁷ to 10²¹ per cm³ that give the coefficient the carriers' own sign, and leave the Fermi level within 0.5 eV of the gap. At 300 K its coefficient is under 100 μV/K in size, so the carriers' own conduction of heat would leave a poor thermoelectric.", "The remaining notes are on the crystal's structure and ground state.", "In r²SCAN+rVV10, a gap as narrow as this crystal's is often half the real one, or less."]}, "run_times": {"this_property": ["r²SCAN single point, 2 runs (7 atoms): 7 s (75 k-points) and 16 s (243 k-points) on 4 vCPUs (AMD EPYC).", "r²SCAN single point with band energies, 2 runs (7 atoms, 100 k-points): 10 s (bands at 3 k-points) and 16 s (bands at 60 k-points) on 4 vCPUs (AMD EPYC).", "r²SCAN+SOC single point with band energies, 3 runs (7 atoms, 100 k-points): from 12 s (bands at 30 k-points) to 20 s (bands at 52 k-points) on 16 vCPUs (Intel Xeon), summing to 52 s.", "r²SCAN+SOC single point with band energies (7 atoms, 100 k-points, bands at 6 k-points): 26 s on 4 vCPUs (Intel Xeon).", "Gaussian-process model of a hybrid's correction to the bands, 3 runs: 1 s each on 4 vCPUs (AMD EPYC), summing to 3 s.", "HSE06+SOC single point with band energies, 2 runs (7 atoms, 25 k-points, light settings): 54 s (bands at 18 k-points) and 60 s (bands at 14 k-points) on 16 vCPUs (Intel Xeon).", "r²SCAN+SOC single point with band energies (7 atoms, 100 k-points, bands at 95 k-points): 67 s on 16 vCPUs (Intel Xeon).", "BoltzTraP2, band interpolation and Boltzmann transport, 3 runs (7 atoms, 6 bands): from 8 s to 9 s (both of those: 199 irreducible k-points) on 4 vCPUs (AMD EPYC), summing to 26 s.", "BoltzTraP2, band interpolation and search for valleys (7 atoms, 6 bands, 110 irreducible k-points): 4 s on 4 vCPUs (AMD EPYC).", "Together these used 69 vCPU-minutes."]}}